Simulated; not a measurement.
{"property": "how strain changes a point defect's energies", "host": "β-Ga2O3", "formula": "Ga2O3", "defect": "Zr on a site of Ga paired with a vacancy of Ga", "symbol": "Zr_Ga–v_Ga", "method": "Plane-wave PAW DFT, in a supercell of 170 sites with one k-point away from Γ, Gaussian smearing of 0.01 eV and no symmetry, at 0 K and without vibrations, dispersion or spin–orbit coupling. Each charge starts from its own lowest site, structure and spin, which a search of many sites, rebonded shapes and random moves had found in r²SCAN and HSE06, without strain and with an older build. At the charge 0 the start is instead a lower state that another HSE06 run had found. HSE06 relaxed the atoms to 0.005 eV/Å without strain, and to 0.01 at each strain of the series. DD-r²SCAN and r²SCAN each moved the atoms again, without strain. Each method has its own lattice and elastic constants, and its cutoff's middle is 510 eV in HSE06, 570 eV in DD-r²SCAN and 570 eV in r²SCAN. DD-r²SCAN is a dielectric-dependent global hybrid on r²SCAN, whose 26.5% of exact exchange is the inverse of r²SCAN's optical permittivity. G₀W₀ gives only the slope of the host's gap, on r²SCAN's orbitals and lattice and among 4×2×2 k-points, and warned that its gap or screening isn't converged. Each relaxed cell was searched for lower electronic states, with an open shell's net spin held. A strained one starts from the unstrained structure and magnetic order, so another form may come lower under strain. Dipoles come from the stress less the perfect supercell's, averaged over the defect's own symmetry. Charged formation energies have Kumagai and Oba's correction, with r²SCAN's static permittivity and its slope in the strain. Their dipoles take the band edge's own slope, in place of the program's estimated offset.", "known_error": "Against measurements, and as a share of their mean size, HSE06 missed the volumes of 12 dopants in Si, Ge, GaAs and diamond by 20% on average, the pressure shifts of 16 levels in Si, Ge, GaAs and InP by 19%, and the traceless dipoles of 6 defects in Si and diamond by 26%, with every clear sign right. Most of those levels' shifts are largely the band's own. No other host was checked, and so no oxide or nitride.", "definitions": "Strain and stress are positive in tension. The conventional cell's a lies along x and its b in the plane of x and y, and tensors are listed as xx, yy, zz, yz, xz and xy. The elastic dipole is minus the formation energy's slope in the strain, with the atoms' chemical potentials fixed. The relaxation volume is that energy's slope in the pressure, where 1 Å³ is 6.24 meV/GPa. It's the crystal's change of volume at a fixed number of sites. An atom's listed neighbours are only its nearest, and may leave out bonds that are over about a tenth longer. So these volumes and the series leave out the new site that a vacancy's atom may take elsewhere, which its formation volume and enthalpy would include. A charged defect's values depend on where its electrons go, and have the Fermi level tied to the valence band's top unless they name the conduction band. Where a strain splits either edge, dipoles and slopes take its mean, while the series takes the highest valence state and the lowest conduction one. Under biaxial strain the crystal is a film on the named plane with a free face, and under uniaxial stress a bar along the named direction with free sides, both by linear elasticity. The values hold only for the printed form and its copies under the host's symmetry. Any form on an unlike site or along an unlike bond wasn't strained, though it can lie close in energy and have slopes of the other sign.", "notes": ["By the search and further runs it can also take the charge +1 and +2, at which it wasn't strained.", "All the methods share a supercell and k-point that needn't have the host's symmetry. Where an unpaired electron has nearly equal orbitals to choose from, that can pick one or turn the dipole."], "host_crystal": {"space_group": "C2/m", "a_b_c_Å": {"HSE06": [12.279, 3.042, 5.808], "DD-r²SCAN": [12.163, 3.017, 5.77], "r²SCAN": [12.256, 3.04, 5.809]}, "β_in_HSE06_degrees": 103.8, "volume_per_atom_Å3": {"HSE06": 10.53, "DD-r²SCAN": 10.28, "r²SCAN": 10.51}, "bulk_modulus_GPa": {"HSE06": 181, "DD-r²SCAN": 197, "r²SCAN": 181}, "elastic_constants_in_HSE06_GPa": {"C11": 246, "C12": 127, "C13": 135, "C15": -19, "C22": 357, "C23": 81, "C25": 14, "C33": 358, "C35": 8, "C44": 52, "C46": 18, "C55": 76, "C66": 99}, "band_gap_eV": {"HSE06": 4.19, "DD-r²SCAN": 5.74, "r²SCAN": 3.02}, "gap_under_pressure_meV_per_GPa": {"HSE06": 46.3, "DD-r²SCAN": 44.7, "r²SCAN": 45.0, "G₀W₀": 53.8}, "dipole_to_add_per_unit_charge_for_the_conduction_band_in_HSE06_eV": [8.4, 7.8, 9.0, 0.0, -0.6, 0.0]}, "states": [{"charge": 0, "net_spin_μB": 2, "structure_in_HSE06": {"point_group_within_0.04_Å": "2/m", "in_words": "One Zr lies between the sites, with 6 O at 2.07 to 2.08 Å. A site of Ga, which in the perfect crystal has 4 neighbours at a mean 1.84 Å, is empty, with 4 O at 1.88 to 1.99 Å from its middle. A site of Ga, which in the perfect crystal has 4 neighbours at a mean 1.84 Å, is empty, with 4 O at 1.89 to 1.99 Å from its middle. The largest moments, in μB, are 0.88 on O and 0.88 on O.", "nearest_atoms_Å": ["Zr 0.00 0.00 0.00", "O -1.19 0.00 -3.48", "O -0.39 -1.52 1.35", "O 1.19 0.00 3.48", "O 0.39 1.52 -1.35", "O 0.39 -1.52 -1.35", "O -0.39 1.52 1.35", "O -2.07 0.00 -0.22", "O 2.06 0.00 0.22"]}, "Bader_charges_and_volumes_in_HSE06": "Zr +2.75 e and 9.6 Å³; the perfect host's Ga +2.01 e and 7.7 Å³; the perfect host's O -1.34 e and 12.4 Å³", "elastic_dipole_eV": {"HSE06": [7.0, 1.3, 8.2, 0.0, -4.0, 0.0], "DD-r²SCAN": [8.5, 2.0, 7.9, 0.0, -3.9, 0.0], "r²SCAN": [7.3, 1.2, 6.6, 0.0, -4.0, 0.0]}, "relaxation_volume_Å3": {"HSE06": 4.9, "DD-r²SCAN": 5.1, "r²SCAN": 4.6}, "slopes_of_the_formation_energy": {"meV_per_%_of_biaxial_strain": {"(0 0 1)": {"HSE06": -27, "DD-r²SCAN": -50, "r²SCAN": -37}}, "meV_per_%_of_strain_under_uniaxial_stress": {"[1 0 0]": {"HSE06": -27, "DD-r²SCAN": -41, "r²SCAN": -33}}}}, {"charge": -2, "net_spin_μB": 0, "structure_in_HSE06": {"point_group_within_0.1_Å": "2/m", "in_words": "One Zr lies between the sites, with 6 O at 2.04 to 2.09 Å and 4 Ga at 2.92 to 2.93 Å. A site of Ga, which in the perfect crystal has 4 neighbours at a mean 1.84 Å, is empty, with 4 O at 1.91 to 2.01 Å from its middle. A second has the same distances.", "nearest_atoms_Å": ["Zr 0.00 0.00 0.00", "O -0.27 -1.53 1.40", "O 0.28 1.53 -1.40", "O 0.28 -1.53 -1.39", "O -0.27 1.53 1.39", "O -1.89 0.01 -0.76", "O 1.89 -0.01 0.76", "O -2.81 0.00 2.57", "O 2.82 0.00 -2.57", "Ga 1.61 1.56 1.88", "Ga -1.60 -1.56 -1.87", "Ga 1.60 -1.57 1.89", "Ga -1.59 1.57 -1.89"]}, "Bader_charges_and_volumes_in_HSE06": "Zr +2.72 e and 9.6 Å³", "elastic_dipole_eV": {"HSE06": [13.1, 2.8, 15.9, 0.0, 4.2, 0.0], "DD-r²SCAN": [13.6, 3.1, 16.6, 0.0, 4.8, 0.0], "r²SCAN": [12.8, 3.1, 15.1, 0.0, 4.9, 0.0]}, "relaxation_volume_Å3": {"HSE06": 9.8, "DD-r²SCAN": 9.3, "r²SCAN": 9.6}, "relaxation_volume_with_the_Fermi_level_at_the_conduction_band_Å3": {"HSE06": -5.1, "DD-r²SCAN": -5.0, "r²SCAN": -4.9}, "slopes_of_the_formation_energy": {"meV_per_%_of_biaxial_strain": {"(0 0 1)": {"HSE06": -68, "DD-r²SCAN": -69, "r²SCAN": -72}}, "meV_per_%_of_strain_under_uniaxial_stress": {"[1 0 0]": {"HSE06": -86, "DD-r²SCAN": -89, "r²SCAN": -87}}}}], "levels": [{"transition": "(0/-2)", "notes": ["These charges' lowest forms are different centres, on unlike sites, along unlike axes or with their parts exchanged. So this level and its shifts hold only if the defect can move from one to the other."], "above_the_valence_band_eV": {"HSE06": 1.84, "DD-r²SCAN": 2.74, "r²SCAN": 1.01}, "growth_of_its_distance_from_the_valence_band_meV_per_GPa": {"HSE06": 15, "DD-r²SCAN": 13, "r²SCAN": 15}, "growth_of_its_distance_from_the_conduction_band_meV_per_GPa": {"HSE06": 31, "DD-r²SCAN": 32, "r²SCAN": 30}}], "agreement_of_the_methods": "Each of the defect's volumes and slopes has 3 methods. Of the 9 that aren't close to zero, they agree on every sign, and their range is a median 6% of the largest size. They agree on the order of the charges' volumes.", "series_in_HSE06": {"hydrostatic_pressure": {"volume_change_%": [-1.5, 0.0, 1.5], "pressure_GPa": [2.8, 0.0, -2.63], "band_gap_eV": [4.316, 4.19, 4.065], "charge_0": {"change_in_formation_energy_meV": [79, 0, -88], "mean_distance_from_Zr_to_its_6_nearest_O_Å": [2.065, 2.072, 2.079], "mean_distance_from_an_empty_site_of_Ga_to_its_neighbours_Å": [1.896, 1.915, 1.934]}, "charge_-2": {"change_in_formation_energy_meV": [156, 0, -169], "mean_distance_from_Zr_to_its_6_nearest_O_Å": [2.066, 2.071, 2.077], "mean_distance_from_an_empty_site_of_Ga_to_its_neighbours_Å": [1.933, 1.952, 1.971]}, "(0/-2)_between_different_centres_above_the_valence_band_eV": [1.878, 1.839, 1.798]}, "biaxial_strain_on_(0 0 1)": {"strain_%": [-2.0, -1.0, 0.0, 1.0, 2.0], "stress_GPa": [-7.17, -3.62, 0.0, 3.62, 7.17], "volume_change_per_unit_strain": 1.39, "band_gap_eV": [4.386, 4.293, 4.19, 4.038, 3.861], "rise_of_the_valence_top_beyond_its_mean_slope_meV": [-2, -1, 0, 41, 98], "charge_0": {"change_in_formation_energy_meV": [61, 28, 0, -28, -58], "mean_distance_from_Zr_to_its_6_nearest_O_Å": [2.054, 2.063, 2.072, 2.081, 2.092], "mean_distance_from_an_empty_site_of_Ga_to_its_neighbours_Å": [1.897, 1.905, 1.915, 1.925, 1.935]}, "charge_-2": {"change_in_formation_energy_meV": [60, 49, 0, -166, -399], "mean_distance_from_Zr_to_its_6_nearest_O_Å": [2.06, 2.066, 2.071, 2.077, 2.084], "mean_distance_from_an_empty_site_of_Ga_to_its_neighbours_Å": [1.923, 1.937, 1.952, 1.968, 1.985]}, "(0/-2)_between_different_centres_above_the_valence_band_eV": [1.838, 1.849, 1.839, 1.77, 1.668]}, "uniaxial_stress_along_[1 0 0]": {"strain_%": [-1.0, 0.0, 1.0], "stress_GPa": [-1.6, 0.0, 1.59], "volume_change_per_unit_strain": 0.39, "band_gap_eV": [4.221, 4.19, 4.157], "charge_0": {"change_in_formation_energy_meV": [31, 0, -22], "mean_distance_from_Zr_to_its_6_nearest_O_Å": [2.069, 2.072, 2.075], "mean_distance_from_an_empty_site_of_Ga_to_its_neighbours_Å": [1.914, 1.915, 1.916]}, "charge_-2": {"change_in_formation_energy_meV": [81, 0, -95], "mean_distance_from_Zr_to_its_6_nearest_O_Å": [2.071, 2.071, 2.071], "mean_distance_from_an_empty_site_of_Ga_to_its_neighbours_Å": [1.948, 1.952, 1.956]}, "(0/-2)_between_different_centres_above_the_valence_band_eV": [1.864, 1.839, 1.802]}}, "run_times": ["HSE06 relaxation and search for lower states of the perfect supercell, in the DFT code (170 atoms): 29 s on one H200.", "HSE06 relaxation and search for lower states, in the DFT code, 2 runs (169 atoms): 32 to 45 s each on one H100.", "HSE06 relaxations and searches for lower states under strain of the perfect supercell, in the DFT code, 2 runs (170 atoms): 53 to 57 s each on one H200.", "HSE06 relaxations and searches for lower states under strain of the perfect supercell, in the DFT code (170 atoms): 91 s on one H100.", "HSE06 relaxations and searches for lower states under strain, in the DFT code, 2 runs (169 atoms): 215 to 283 s each on one H100.", "DD-r²SCAN relaxation and search for lower states of the perfect supercell, in the DFT code (170 atoms): 42 s on one H200.", "DD-r²SCAN relaxation and search for lower states, in the DFT code, 2 runs (169 atoms): 45 to 73 s each on one H100.", "r²SCAN relaxation and search for lower states of the perfect supercell, in the DFT code (170 atoms): 139 s on 8 vCPUs (AMD EPYC).", "r²SCAN relaxation and search for lower states, in the DFT code, 2 runs (169 atoms): 421 to 535 s each on 8 vCPUs (AMD EPYC 9755, Intel Xeon)."]}